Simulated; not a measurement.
{"property": "how strain changes a point defect's energies", "host": "crystalline InGaZnO4 with Ga and Zn ordered", "formula": "InGaZnO4", "defect": "Hf on a site of In paired with Li on a site of Zn", "symbol": "Hf_In–Li_Zn", "method": "Plane-wave PAW DFT, in a supercell of 168 sites with one k-point away from Γ, Gaussian smearing of 0.01 eV and no symmetry, at 0 K and without vibrations, dispersion or spin–orbit coupling. Each charge starts from its own lowest site, structure and spin, which a search of many sites, rebonded shapes and random moves had found in r²SCAN and HSE06, without strain and with an older build. HSE06 relaxed the atoms to 0.005 eV/Å without strain, and to 0.01 at each strain of the series. DD-r²SCAN, r²SCAN and HSEsol each moved the atoms again, without strain. Each method has its own lattice and elastic constants, and its cutoff's middle is 510 eV in HSE06, 570 eV in DD-r²SCAN, 570 eV in r²SCAN and 570 eV in HSEsol. DD-r²SCAN is a dielectric-dependent global hybrid on r²SCAN, whose 24.7% of exact exchange is the inverse of r²SCAN's optical permittivity. Each relaxed cell was searched for lower electronic states, with an open shell's net spin held. A strained one starts from the unstrained structure and magnetic order, so another form may come lower under strain. Dipoles come from the stress less the perfect supercell's, averaged over the defect's own symmetry. Charged formation energies have Kumagai and Oba's correction, with r²SCAN's static permittivity and its slope in the strain. Their dipoles take the band edge's own slope, in place of the program's estimated offset.", "known_error": "Against measurements, and as a share of their mean size, HSE06 missed the volumes of 12 dopants in Si, Ge, GaAs and diamond by 20% on average, the pressure shifts of 16 levels in Si, Ge, GaAs and InP by 19%, and the traceless dipoles of 6 defects in Si and diamond by 26%, with every clear sign right. Most of those levels' shifts are largely the band's own. No other host was checked, and so no oxide or nitride.", "definitions": "Strain and stress are positive in tension. The conventional cell's a lies along x and its b in the plane of x and y, and tensors are listed as xx, yy, zz, yz, xz and xy. The elastic dipole is minus the formation energy's slope in the strain, with the atoms' chemical potentials fixed. The relaxation volume is that energy's slope in the pressure, where 1 Å³ is 6.24 meV/GPa. It's the crystal's change of volume at a fixed number of sites. An atom's listed neighbours are only its nearest, and may leave out bonds that are over about a tenth longer. A charged defect's values depend on where its electrons go, and have the Fermi level tied to the valence band's top unless they name the conduction band. Where a strain splits either edge, dipoles and slopes take its mean, while the series takes the highest valence state and the lowest conduction one. Under biaxial strain the crystal is a film on the named plane with a free face, and under uniaxial stress a bar along the named direction with free sides, both by linear elasticity. The values hold only for the printed form and its copies under the host's symmetry. Any form on an unlike site or along an unlike bond wasn't strained, though it can lie close in energy and have slopes of the other sign.", "notes": ["With a lower form at another charge, the charge +2 is never the lowest in HSE06, at any Fermi level in the gap.", "At the charge +2: In the search this pair lay above its separated parts at every Fermi level, so it isn't bound, and would last only while they can't move.", "All the methods share a supercell and k-point that needn't have the host's symmetry. Where an unpaired electron has nearly equal orbitals to choose from, that can pick one or turn the dipole.", "r²SCAN has no value for the charge +2, since a carrier spread over the supercell.", "r²SCAN has no value for the charge +1, since its spin was shared out differently."], "host_crystal": {"space_group": "P2/m", "a_b_c_Å": {"HSE06": [5.751, 3.292, 8.862], "DD-r²SCAN": [5.718, 3.272, 8.774], "r²SCAN": [5.758, 3.296, 8.828], "HSEsol": [5.709, 3.269, 8.758]}, "β_in_HSE06_degrees": 103.1, "volume_per_atom_Å3": {"HSE06": 11.67, "DD-r²SCAN": 11.42, "r²SCAN": 11.65, "HSEsol": 11.37}, "bulk_modulus_GPa": {"HSE06": 171, "DD-r²SCAN": 189, "r²SCAN": 176, "HSEsol": 187}, "elastic_constants_in_HSE06_GPa": {"C11": 278, "C12": 146, "C13": 133, "C15": 8, "C22": 283, "C23": 132, "C25": -10, "C33": 206, "C35": 2, "C44": 73, "C46": -11, "C55": 71, "C66": 66}, "band_gap_eV": {"HSE06": 3.03, "DD-r²SCAN": 4.2, "r²SCAN": 1.79, "HSEsol": 3.04}, "gap_under_pressure_meV_per_GPa": {"HSE06": 23.1, "DD-r²SCAN": 23.0, "r²SCAN": 19.7, "HSEsol": 22.7}, "dipole_to_add_per_unit_charge_for_the_conduction_band_in_HSE06_eV": [6.1, 8.3, 1.0, 0.0, 0.0, 0.0]}, "states": [{"charge": 2, "net_spin_μB": 2, "structure_in_HSE06": {"point_group_within_0.04_Å": "1", "in_words": "One Hf has 7 O at 2.06 to 2.36 Å, and lies 0.47 Å from a site of In, which in the perfect crystal has 6 neighbours at a mean 2.19 Å. One Li has 4 O at 1.91 to 2.08 Å and 1 O at 2.23 Å, and lies on a site of Zn, which in the perfect crystal has 5 neighbours at a mean 2.06 Å. The host's other largest moves are O by 0.68 Å. The largest moments, in μB, are 0.79 on O and 0.76 on O.", "nearest_atoms_Å": ["Hf -0.46 -0.78 -1.28", "Li 0.46 0.78 1.26", "O -0.55 -0.82 0.96", "O 0.60 0.90 -0.71", "O -0.56 2.47 1.35", "O 0.60 -2.49 -0.74", "O 2.53 0.83 1.42", "O -2.49 -0.78 -0.67", "O 0.38 0.84 3.50", "O -1.34 0.73 -2.64", "O -1.34 -2.33 -2.62", "O 1.38 -0.81 -2.77"]}, "Bader_charges_and_volumes_in_HSE06": "Hf +2.77 e and 10.1 Å³; Li +0.90 e and 3.0 Å³; the perfect host's Ga +1.99 e and 8.0 Å³; the perfect host's In +1.98 e and 11.6 Å³; the perfect host's O -1.33 e and 13.1 Å³; the perfect host's Zn +1.35 e and 9.8 Å³", "elastic_dipole_eV": {"HSE06": [2.7, -3.3, 7.9, -0.2, 1.6, 0.0], "DD-r²SCAN": [2.9, -2.9, 9.1, -0.3, 1.3, 0.0], "HSEsol": [2.3, -3.8, 8.0, -0.3, 1.5, -0.1]}, "relaxation_volume_Å3": {"HSE06": 3.8, "DD-r²SCAN": 3.8, "HSEsol": 3.0}, "relaxation_volume_with_the_Fermi_level_at_the_conduction_band_Å3": {"HSE06": 11.1, "DD-r²SCAN": 11.2, "HSEsol": 10.2}, "slopes_of_the_formation_energy": {"meV_per_%_of_biaxial_strain": {"(0 0 1)": {"HSE06": 107, "DD-r²SCAN": 111, "HSEsol": 112}}, "meV_per_%_of_strain_under_uniaxial_stress": {"[1 0 0]": {"HSE06": 0, "DD-r²SCAN": -1, "HSEsol": -1}}}}, {"charge": 1, "net_spin_μB": 1, "structure_in_HSE06": {"point_group_within_0.04_Å": "1", "in_words": "One Hf has 7 O at 2.05 to 2.37 Å, and lies 0.48 Å from a site of In, which in the perfect crystal has 6 neighbours at a mean 2.19 Å. One Li has 3 O at 1.92 to 1.99 Å and 2 O at 2.15 to 2.25 Å, and lies on a site of Zn, which in the perfect crystal has 5 neighbours at a mean 2.06 Å. The host's other largest moves are O by 0.67 Å. The largest moments, in μB, are 0.76 on O.", "nearest_atoms_Å": ["Hf -0.43 -0.82 -1.27", "Li 0.43 0.82 1.26", "O -0.52 2.45 1.65", "O -0.53 -0.86 0.96", "O 0.64 0.84 -0.72", "O 0.63 -2.54 -0.74", "O -2.46 -0.83 -0.68", "O 2.57 0.79 1.42", "O -1.30 0.69 -2.63", "O 0.44 0.73 3.51", "O -1.31 -2.37 -2.63", "O 1.41 -0.85 -2.77"]}, "Bader_charges_and_volumes_in_HSE06": "Hf +2.77 e and 10.0 Å³; Li +0.90 e and 3.0 Å³", "elastic_dipole_eV": {"HSE06": [-0.3, -2.8, -0.3, -0.3, 0.5, -0.1], "DD-r²SCAN": [-0.2, -2.6, 0.1, -0.3, 0.4, -0.1], "HSEsol": [-0.6, -3.2, -0.7, -0.3, 0.4, -0.1]}, "relaxation_volume_Å3": {"HSE06": -0.9, "DD-r²SCAN": -0.6, "HSEsol": -1.1}, "relaxation_volume_with_the_Fermi_level_at_the_conduction_band_Å3": {"HSE06": 2.8, "DD-r²SCAN": 3.1, "HSEsol": 2.5}, "slopes_of_the_formation_energy": {"meV_per_%_of_biaxial_strain": {"(0 0 1)": {"HSE06": 27, "DD-r²SCAN": 29, "HSEsol": 29}}, "meV_per_%_of_strain_under_uniaxial_stress": {"[1 0 0]": {"HSE06": -7, "DD-r²SCAN": -6, "HSEsol": -7}}}}, {"charge": 0, "net_spin_μB": 0, "structure_in_HSE06": {"point_group_within_0.1_Å": "1", "in_words": "One Hf has 7 O at 2.04 to 2.37 Å, and lies 0.48 Å from a site of In, which in the perfect crystal has 6 neighbours at a mean 2.19 Å. One Li has 4 O at 1.97 to 2.02 Å and 1 O at 2.31 Å, and lies on a site of Zn, which in the perfect crystal has 5 neighbours at a mean 2.06 Å. The host's other largest moves are O by 0.67 Å.", "nearest_atoms_Å": ["Hf -0.49 -0.82 -1.27", "Li 0.49 0.82 1.26", "O -0.56 2.44 1.67", "O 0.55 0.84 -0.73", "O 2.48 0.79 1.55", "O -0.58 -0.86 0.96", "O 0.56 -2.54 -0.74", "O -2.52 -0.83 -0.67", "O -1.38 0.68 -2.63", "O -1.37 -2.38 -2.63", "O 0.34 0.73 3.56", "O 1.35 -0.85 -2.76"]}, "Bader_charges_and_volumes_in_HSE06": "Hf +2.76 e and 10.0 Å³; Li +0.90 e and 3.0 Å³", "elastic_dipole_eV": {"HSE06": [-2.2, -4.6, -5.0, -0.3, 1.3, 0.0], "DD-r²SCAN": [-2.3, -4.6, -5.4, -0.4, 1.3, 0.0], "r²SCAN": [-2.8, -5.1, -5.3, -0.4, 1.2, 0.0], "HSEsol": [-2.4, -4.7, -5.3, -0.4, 1.2, 0.0]}, "relaxation_volume_Å3": {"HSE06": -4.0, "DD-r²SCAN": -3.7, "r²SCAN": -4.2, "HSEsol": -3.8}, "slopes_of_the_formation_energy": {"meV_per_%_of_biaxial_strain": {"(0 0 1)": {"HSE06": 3, "DD-r²SCAN": 2, "r²SCAN": 12, "HSEsol": 5}}, "meV_per_%_of_strain_under_uniaxial_stress": {"[1 0 0]": {"HSE06": -13, "DD-r²SCAN": -13, "r²SCAN": -10, "HSEsol": -12}}}}], "levels": [{"transition": "(+2/+1)", "notes": ["In HSEsol it lies outside the gap."], "above_the_valence_band_eV": {"HSE06": 0.11, "DD-r²SCAN": 0.69, "HSEsol": -0.04}, "growth_of_its_distance_from_the_valence_band_meV_per_GPa": {"HSE06": -29, "DD-r²SCAN": -27, "HSEsol": -26}, "growth_of_its_distance_from_the_conduction_band_meV_per_GPa": {"HSE06": 52, "DD-r²SCAN": 50, "HSEsol": 48}}, {"transition": "(+1/0)", "above_the_valence_band_eV": {"HSE06": 0.27, "DD-r²SCAN": 0.84, "HSEsol": 0.16}, "growth_of_its_distance_from_the_valence_band_meV_per_GPa": {"HSE06": -20, "DD-r²SCAN": -20, "HSEsol": -17}, "growth_of_its_distance_from_the_conduction_band_meV_per_GPa": {"HSE06": 43, "DD-r²SCAN": 43, "HSEsol": 39}}], "agreement_of_the_methods": "Each of the defect's volumes and slopes has 3 to 4 methods. Of the 13 that aren't close to zero, they agree on every sign, and their range is a median 11% of the largest size. They agree on the order of the charges' volumes.", "series_in_HSE06": {"hydrostatic_pressure": {"volume_change_%": [-1.5, 0.0, 1.5], "pressure_GPa": [2.68, 0.0, -2.45], "band_gap_eV": [3.092, 3.032, 2.974], "charge_+2": {"change_in_formation_energy_meV": [46, 0, -55], "the_same_at_the_conduction_band_meV": [166, 0, -172], "mean_distance_from_Hf_to_its_6_nearest_O_Å": [2.151, 2.157, 2.162], "mean_distance_from_Li_to_its_4_nearest_O_Å": [1.971, 1.989, 2.007]}, "charge_+1": {"change_in_formation_energy_meV": [-23, 0, 11], "the_same_at_the_conduction_band_meV": [37, 0, -47], "mean_distance_from_Hf_to_its_6_nearest_O_Å": [2.149, 2.155, 2.161], "mean_distance_from_Li_to_its_4_nearest_O_Å": [1.984, 2.004, 2.025]}, "charge_0": {"change_in_formation_energy_meV": [-70, 0, 58], "mean_distance_from_Hf_to_its_6_nearest_O_Å": [2.149, 2.155, 2.16], "mean_distance_from_Li_to_its_4_nearest_O_Å": [1.983, 2.001, 2.021]}, "(+2/+1)_above_the_valence_band_eV": [0.038, 0.108, 0.174], "(+1/0)_above_the_valence_band_eV": [0.224, 0.271, 0.318]}, "biaxial_strain_on_(0 0 1)": {"strain_%": [-2.0, -1.0, 0.0, 1.0, 2.0], "stress_GPa": [-5.47, -2.64, 0.0, 2.47, 4.77], "volume_change_per_unit_strain": 0.71, "band_gap_eV": [3.303, 3.166, 3.032, 2.904, 2.783], "rise_of_the_valence_top_beyond_its_mean_slope_meV": [0, 0, 0, -1, -5], "charge_+2": {"change_in_formation_energy_meV": [-183, -96, 0, 101, 200], "the_same_at_the_conduction_band_meV": [358, 171, 0, -156, -299], "mean_distance_from_Hf_to_its_6_nearest_O_Å": [2.148, 2.152, 2.157, 2.161, 2.166], "mean_distance_from_Li_to_its_4_nearest_O_Å": [1.954, 1.971, 1.989, 2.008, 2.027]}, "charge_+1": {"change_in_formation_energy_meV": [-50, -24, 0, 23, 41], "the_same_at_the_conduction_band_meV": [221, 109, 0, -106, -208], "mean_distance_from_Hf_to_its_6_nearest_O_Å": [2.146, 2.151, 2.155, 2.16, 2.164], "mean_distance_from_Li_to_its_4_nearest_O_Å": [1.965, 1.984, 2.004, 2.024, 2.044]}, "charge_0": {"change_in_formation_energy_meV": [-20, -6, 0, 0, -8], "mean_distance_from_Hf_to_its_6_nearest_O_Å": [2.145, 2.15, 2.155, 2.159, 2.164], "mean_distance_from_Li_to_its_4_nearest_O_Å": [1.961, 1.982, 2.001, 2.021, 2.04]}, "(+2/+1)_above_the_valence_band_eV": [0.241, 0.179, 0.108, 0.03, -0.051], "notes": ["At +2%, (+2/+1) lies in the valence band, so the charge +2 isn't stable in the gap there, though the supercell holds it."], "(+1/0)_above_the_valence_band_eV": [0.301, 0.289, 0.271, 0.248, 0.222]}, "uniaxial_stress_along_[1 0 0]": {"strain_%": [-1.0, 0.0, 1.0], "stress_GPa": [-1.73, 0.0, 1.7], "volume_change_per_unit_strain": 0.24, "band_gap_eV": [3.063, 3.032, 3.002], "charge_+2": {"change_in_formation_energy_meV": [1, 0, -3], "the_same_at_the_conduction_band_meV": [62, 0, -64], "mean_distance_from_Hf_to_its_6_nearest_O_Å": [2.158, 2.157, 2.156], "mean_distance_from_Li_to_its_4_nearest_O_Å": [1.98, 1.989, 1.998]}, "charge_+1": {"change_in_formation_energy_meV": [7, 0, -9], "the_same_at_the_conduction_band_meV": [38, 0, -39], "mean_distance_from_Hf_to_its_6_nearest_O_Å": [2.156, 2.155, 2.154], "mean_distance_from_Li_to_its_4_nearest_O_Å": [1.996, 2.004, 2.013]}, "charge_0": {"change_in_formation_energy_meV": [12, 0, -14], "mean_distance_from_Hf_to_its_6_nearest_O_Å": [2.156, 2.155, 2.153], "mean_distance_from_Li_to_its_4_nearest_O_Å": [1.993, 2.001, 2.011]}, "(+2/+1)_above_the_valence_band_eV": [0.113, 0.108, 0.102], "(+1/0)_above_the_valence_band_eV": [0.276, 0.271, 0.266]}}, "run_times": ["HSE06 relaxation and search for lower states of the perfect supercell, in the DFT code (168 atoms): 39 s on one H100.", "HSE06 relaxation and search for lower states, in the DFT code, 3 runs (168 atoms): 32 to 45 s each on one H200.", "HSE06 relaxations and searches for lower states under strain of the perfect supercell, in the DFT code, 3 runs (168 atoms): 62 to 110 s each on one H200.", "HSE06 relaxations and searches for lower states under strain, in the DFT code, 3 runs (168 atoms): 219 to 263 s each on one H200.", "DD-r²SCAN relaxation and search for lower states of the perfect supercell, in the DFT code (168 atoms): 48 s on one H200.", "DD-r²SCAN relaxation and search for lower states, in the DFT code, 3 runs (168 atoms): 46 to 62 s each on one H200.", "r²SCAN relaxation and search for lower states of the perfect supercell, in the DFT code (168 atoms): 88 s on 16 vCPUs (AMD EPYC).", "r²SCAN relaxation and search for lower states, in the DFT code, 3 runs (168 atoms): 118 to 574 s each on 16 vCPUs (AMD EPYC, Intel Xeon).", "HSEsol relaxation and search for lower states of the perfect supercell, in the DFT code (168 atoms): 53 s on one H200.", "HSEsol relaxation and search for lower states, in the DFT code, 3 runs (168 atoms): 49 to 67 s each on one H200."]}